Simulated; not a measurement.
{"material": "P6₃/mmc Zr₂N₂S(0001) on R-3 CrCl₃(0001)", "family": "junctions of semiconductors and insulators", "design": {"substrate": "CrCl3", "film": "Zr2N2S", "fit": 1}, "method": "One abrupt interface between two stoichiometric slabs in vacuum, at 0 K, with the film strained to the substrate. Indices are on the axes of each space group's standard setting. Each crystal was relaxed beforehand in r²SCAN+rVV10 in VASP. The learned potential PET-MAD ranked its faces and endings, and with D3 chose the arrangement, and but for magnetic metals and some other magnets set the film's thinning and inner displacements and each slab's far face, which DFT holds as they are. r²SCAN+rVV10 in our DFT code (PAW, 480 eV, dipole correction) relaxed up to 6 Å on each side of the interface, and the same atoms of each slab alone, for up to three pairs of endings. The values are those of the pair with the highest work of separation less the cost of its two cuts, which is the potential's less what the bare slabs gain in DFT. Band edges are those of the unstrained bulk crystals in HSE06, plus any spin–orbit shift from r²SCAN in VASP, lined up by the atoms' potentials in each slab's middle, and followed to the interface along any field there.", "check_against_measurements": {"summary": "The valence offsets were compared with published measurements on 103 pairs, whatever face was measured, and the conduction offsets on 40, many of them derived from measured gaps. They were 0.91 and 0.93 eV off (root mean square). Half of the valence offsets were within 0.38 eV, but 19 missed by over 1 eV, and the worst by 3.9 eV. Sorted afterwards, those with a face that is said to be made neutral by a partly filled plane, or with a warning of a field, did no better than predicting no change, and those with a gap of over 6 eV were about 1.2 eV off. The work and the dipole are unchecked. About a fifth of the library was added after this comparison: most of its magnets, ordered alloys and semimetals, every crystal of over 24 atoms, and those with Pr, Nd or a noble gas.", "properties": {"valence offset": {"bar": "missed, with a mean error in a change of 0.92 eV, against a bar of 0.35 and 1.76 for predicting no change", "least_change_taken_as_resolved": "0.95 eV"}, "conduction offset": {"bar": "missed, with a mean error in a change of 0.70 eV, against a bar of 0.35 and 1.42 for predicting no change", "least_change_taken_as_resolved": "0.95 eV"}}}, "known_limit": "Our DFT code often warns that a k-mesh, which is shifted off Γ, lacks the crystal's symmetry. For 107 bulk crystals with that warning, the HSE06 gaps were within 0.1 eV of VASP's. Its effect on the slabs is untested.", "warnings": ["HSE06 can miss a magnet's gap by over 1 eV. It makes those of iron(III)'s and chromium(III)'s oxides too wide, and those of manganese(II)'s compounds too narrow.", "Nothing tests how far the two crystals would react in time, or whether this interface could be grown. Other faces, endings or oxygen contents can give very different values."], "substrate": {"formula": "CrCl3", "space_group": "R-3", "lattice_lengths_A": [5.952, 5.952, 17.203], "face": "(0001)", "cells_in_the_ending": 1, "outer_planes_before_relaxing": "Cl₃, Cr₂ at 1.3 Å, Cl₃ at 2.7 Å", "on_the_relaxed_bare_face": "each element's outermost atom lies at a depth of 0.0 Å for Cl and 1.3 Å for Cr", "hse06_gap_eV": 3.91, "r2scan_rvv10_gap_without_spin_orbit_coupling_eV": 2.43, "spin_orbit_coupling_included": false, "bare_ionisation_energy_eV": 8.34, "bare_electron_affinity_eV": 4.43}, "film": {"formula": "Zr2N2S", "space_group": "P6_3/mmc", "lattice_lengths_A": [3.612, 3.612, 12.842], "face": "(0001)", "cells_in_the_ending": 1, "outer_planes_before_relaxing": "N, Zr at 0.4 Å, S at 2.3 Å", "on_the_relaxed_bare_face": "each element's outermost atom lies at a depth of 0.0 Å for N, 0.6 Å for Zr and 2.5 Å for S", "note": "The lattice lengths are the unstrained crystal's, and the bare levels the strained film's.", "hse06_gap_eV": 1.43, "r2scan_rvv10_gap_without_spin_orbit_coupling_eV": 0.88, "spin_orbit_coupling_included": true, "bare_ionisation_energy_eV": 5.88, "bare_electron_affinity_eV": 4.45}, "fit": "3 cells of Zr₂N₂S(0001) on 1 of CrCl₃(0001), with [1-100] along [2-1-10], in 30.7 Å² and 92 atoms; the film is strained by −4.9% and −4.9% in the plane and +4.0% along its normal", "values": {"valence_offset_eV": 2.84, "conduction_offset_eV": 0.36, "work_of_separation_J_per_m2": 0.34, "shortest_distance_across_A": 3.47, "interface_dipole_eV": 0.38, "alignment": "staggered (type II), with the lower conduction edge in CrCl₃ and the higher valence edge in Zr₂N₂S"}, "standard_errors": {}, "definitions": {"valence_offset_eV": "The film's valence edge less the substrate's.", "conduction_offset_eV": "The film's conduction edge less the substrate's.", "work_of_separation_J_per_m2": "The energy to part the interface into two relaxed slabs, with the film still strained.", "shortest_distance_across_A": "The shortest distance between an atom of the substrate and one of the film.", "interface_dipole_eV": "How far joining raises the film's levels against the substrate's, from where a common vacuum level puts them."}, "search": ["the learned potential PET-MAD, with D3's dispersion, relaxed 32 placings, and has a work of separation of 0.32 J/m² for this one", "CrCl₃ ends, before relaxing and in one cell of its face, in Cl₃, Cr₂ at 1.3 Å, Cl₃ at 2.7 Å", "Zr₂N₂S ends, before relaxing and in one cell of its face, in N, Zr at 0.4 Å, S at 2.3 Å", "the potential has no spin, and was given Al in place of Cr", "in the search, magnetic CrCl₃ kept its bulk's structure throughout"], "other_endings": [], "bonding": "shortest distance across 3.47 Å (N–Cl, the film's atom first); contacts within 1.17 times their covalent radii and 0.7 Å of both atoms' shortest: none", "magnetism": ["bulk CrCl₃ is ferromagnetic, with 3.0 µB on Cr and 3.0 µB for each formula unit, which came lowest from 8 collinear starts in VASP's r²SCAN before it was relaxed, though another nearly ties with it; longer and non-collinear orders weren't tried, and the real crystal's may differ", "in our DFT code's spheres, which differ from VASP's, its magnetic atoms nearest the interface have 2.7 µB on Cr, against 2.7 µB on Cr at the bare face; inside the slab they have 2.7 µB on Cr", "with spins started as in the bulk, the joined cell has 24.0 µB, and its parts 24.0"], "moments_of_the_structures_atoms_bohr_magnetons": [-0.01, -0.01, -0.01, 2.7, 2.7, -0.01, -0.01, -0.01, -0.01, -0.01, -0.01, 2.7, 2.7, -0.01, -0.01, -0.01, -0.01, -0.01, -0.01, 2.7, 2.7, -0.01, -0.01, -0.01, -0.01, -0.01, -0.01, 2.7, 2.7, -0.01, -0.01, -0.01, 0.0, -0.0, -0.0, -0.0, 0.0, 0.0, -0.0, -0.0, -0.0, 0.0, 0.0, -0.0, -0.0, -0.0, -0.0, -0.0, -0.0, -0.0, 0.0, -0.0, 0.0, -0.0, -0.0, -0.0, 0.0, 0.0, -0.0, -0.0, -0.0, 0.0, 0.0, -0.0, -0.0, -0.0, -0.0, -0.0, -0.0, -0.0, 0.0, -0.0, 0.0, -0.0, -0.0, -0.0, 0.0, 0.0, -0.0, -0.0, -0.0, 0.0, 0.0, -0.0, -0.0, -0.0, -0.0, -0.0, -0.0, -0.0, 0.0, -0.0], "structure": {"cell_A": [[5.952, 0.0, 0.0], [2.976, 5.154, 0.0], [0.0, 0.0, 61.44]], "symbols": "Cl Cl Cl Cr Cr Cl Cl Cl Cl Cl Cl Cr Cr Cl Cl Cl Cl Cl Cl Cr Cr Cl Cl Cl Cl Cl Cl Cr Cr Cl Cl Cl N Zr S Zr N N Zr S Zr N N Zr S Zr N N Zr S Zr N N Zr S Zr N N Zr S Zr N N Zr S Zr N N Zr S Zr N N Zr S Zr N N Zr S Zr N N Zr S Zr N N Zr S Zr N", "substrate_atoms": 32, "positions_from_the_learned_potential_A": [[2.1, 3.44, 6.81], [4.91, 1.62, 6.81], [1.92, 0.1, 6.81], [2.98, 1.72, 8.14], [2.98, 5.15, 8.15], [3.86, 3.43, 9.48], [4.02, 0.1, 9.48], [1.05, 1.62, 9.48], [5.07, 1.72, 12.55], [4.91, 5.06, 12.55], [7.88, 3.53, 12.55], [5.95, 0.0, 13.88], [5.95, 3.44, 13.88], [6.83, 1.71, 15.21], [4.02, 3.53, 15.21], [7.0, 5.06, 15.21], [2.1, 0.0, 18.28], [1.93, 3.34, 18.28], [4.9, 1.81, 18.28], [5.95, 3.44, 19.61], [2.98, 1.72, 19.62], [6.83, 5.15, 20.94], [7.0, 1.82, 20.94], [4.03, 3.34, 20.94], [2.1, 3.44, 24.02], [4.91, 1.62, 24.02], [1.92, 0.1, 24.02], [2.98, 1.72, 25.35], [2.98, 5.15, 25.35], [3.86, 3.43, 26.68], [4.02, 0.1, 26.68], [1.05, 1.62, 26.68], [3.95, 3.43, 54.63], [2.96, 1.71, 53.99], [4.94, 1.71, 52.09], [2.96, 1.71, 50.16], [3.95, 3.43, 49.65], [2.96, 1.71, 47.89], [3.95, 3.42, 47.37], [4.94, 1.7, 45.43], [3.95, 3.42, 43.49], [2.96, 1.71, 42.97], [3.95, 3.43, 41.22], [2.96, 1.71, 40.69], [4.94, 1.71, 38.76], [2.96, 1.71, 36.82], [3.95, 3.43, 36.3], [2.96, 1.71, 34.56], [3.95, 3.43, 34.04], [4.94, 1.71, 32.12], [3.95, 3.43, 30.21], [2.96, 1.71, 29.6], [6.93, 5.15, 54.63], [5.93, 3.43, 53.99], [7.92, 3.43, 52.09], [5.93, 3.43, 50.16], [6.93, 5.14, 49.65], [5.93, 3.42, 47.89], [6.93, 5.14, 47.37], [7.92, 3.42, 45.43], [6.93, 5.14, 43.49], [5.93, 3.42, 42.97], [6.92, 5.14, 41.22], [5.93, 3.42, 40.69], [7.92, 3.42, 38.76], [5.93, 3.42, 36.82], [6.93, 5.14, 36.3], [5.93, 3.43, 34.56], [6.93, 5.14, 34.03], [7.92, 3.43, 32.12], [6.93, 5.15, 30.21], [5.93, 3.43, 29.59], [6.93, 1.71, 54.63], [8.91, 5.14, 53.99], [4.94, 5.14, 52.09], [8.91, 5.14, 50.16], [6.93, 1.71, 49.65], [8.91, 5.14, 47.89], [6.93, 1.71, 47.37], [4.94, 5.14, 45.43], [6.93, 1.71, 43.49], [8.91, 5.14, 42.97], [6.92, 1.71, 41.22], [8.91, 5.14, 40.69], [4.94, 5.14, 38.76], [8.91, 5.14, 36.82], [6.93, 1.71, 36.3], [8.91, 5.14, 34.56], [6.93, 1.71, 34.04], [4.94, 5.14, 32.12], [6.93, 1.71, 30.21], [8.91, 5.15, 29.6]], "relaxed_positions_A": [[2.1, 3.44, 6.81], [4.91, 1.62, 6.81], [1.92, 0.1, 6.81], [2.98, 1.72, 8.14], [2.98, 5.15, 8.15], [3.86, 3.43, 9.48], [4.02, 0.1, 9.48], [1.05, 1.62, 9.48], [5.07, 1.72, 12.55], [4.91, 5.06, 12.55], [7.88, 3.53, 12.55], [5.95, 0.0, 13.88], [5.95, 3.44, 13.88], [6.83, 1.71, 15.21], [4.02, 3.53, 15.21], [7.0, 5.06, 15.21], [2.1, 0.0, 18.28], [1.93, 3.34, 18.28], [4.9, 1.81, 18.28], [5.95, 3.44, 19.61], [2.98, 1.72, 19.62], [6.83, 5.15, 20.94], [7.0, 1.82, 20.94], [4.03, 3.34, 20.94], [2.1, 3.44, 24.03], [4.9, 1.61, 24.03], [1.92, 0.1, 24.03], [2.98, 1.72, 25.36], [2.97, 5.15, 25.36], [3.86, 3.43, 26.7], [4.02, 0.09, 26.69], [1.05, 1.62, 26.69], [3.95, 3.43, 54.65], [2.96, 1.71, 54.02], [4.94, 1.71, 52.11], [2.96, 1.71, 50.19], [3.95, 3.43, 49.67], [2.96, 1.71, 47.91], [3.95, 3.43, 47.39], [4.94, 1.71, 45.46], [3.95, 3.43, 43.52], [2.96, 1.71, 42.99], [3.95, 3.43, 41.24], [2.96, 1.71, 40.72], [4.94, 1.71, 38.78], [2.96, 1.71, 36.84], [3.95, 3.43, 36.32], [2.96, 1.71, 34.55], [3.95, 3.43, 34.03], [4.94, 1.71, 32.1], [3.95, 3.43, 30.19], [2.96, 1.71, 29.59], [6.92, 5.15, 54.65], [5.93, 3.43, 54.02], [7.92, 3.43, 52.11], [5.93, 3.43, 50.19], [6.93, 5.15, 49.67], [5.93, 3.43, 47.91], [6.92, 5.14, 47.39], [7.92, 3.42, 45.46], [6.92, 5.14, 43.52], [5.93, 3.43, 42.99], [6.92, 5.15, 41.24], [5.93, 3.43, 40.72], [7.92, 3.43, 38.78], [5.93, 3.43, 36.84], [6.93, 5.15, 36.32], [5.93, 3.43, 34.56], [6.93, 5.14, 34.03], [7.92, 3.43, 32.1], [6.93, 5.15, 30.19], [5.93, 3.43, 29.58], [6.92, 1.71, 54.65], [8.91, 5.15, 54.02], [4.94, 5.15, 52.11], [8.91, 5.15, 50.19], [6.93, 1.71, 49.67], [8.91, 5.14, 47.91], [6.92, 1.71, 47.39], [4.94, 5.14, 45.46], [6.92, 1.71, 43.52], [8.91, 5.14, 42.99], [6.92, 1.71, 41.24], [8.91, 5.14, 40.72], [4.94, 5.14, 38.78], [8.91, 5.14, 36.84], [6.93, 1.71, 36.32], [8.91, 5.14, 34.55], [6.93, 1.71, 34.03], [4.94, 5.14, 32.1], [6.93, 1.71, 30.19], [8.91, 5.15, 29.59]], "largest_force_eV_per_A": 0.02}, "notes_on_the_results": {"warnings": ["In the slab of Zr₂N₂S, the elements' potentials have shifted from the bulk's by amounts that differ by 0.42 eV, and their mean places its edges.", "Real CrCl₃ is an antiferromagnet, whose ferromagnetic layers alternate in direction."]}, "run_times": ["structure search with the learned potential PET-MAD and D3 (92 atoms): 171 s on 16 vCPUs (AMD EPYC).", "r²SCAN+rVV10 potentials and edges of a bulk crystal in our DFT code, 2 runs (8 to 10 atoms): 8 to 11 s each on 16 vCPUs (AMD EPYC).", "HSE06 band edges of a bulk crystal in our DFT code, 2 runs (8 to 10 atoms): 9 to 15 s each on 16 vCPUs (AMD EPYC).", "r²SCAN+rVV10 relaxation of a slab in our DFT code, 3 runs (32 to 92 atoms): 57 to 572 s each on 16 vCPUs (Intel Xeon).", "r²SCAN+rVV10 single point of a slab in our DFT code, 3 runs (32 to 92 atoms): 21 to 271 s each on 16 vCPUs (AMD EPYC, Intel Xeon)."]}